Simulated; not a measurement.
{"series": "Adsorption of water and the alcohols, ROH, on fluorinated rutile GeO₂(110), with 5.6 terminal F and 5.6 bridging F per nm²", "what_changes": "the group R", "about": "These values are gathered from the members' own records, and the series may have further members that aren't given here. A pair of members is compared in the methods that have both. The methods disagree on it if two put it in opposite orders, each by more than any stated margin, and it's otherwise too close to tell if one is within that margin. Signs are counted likewise. A percentage is null where the mean size is within the margin. Agreement between methods doesn't show that they're right.", "quantities": [{"quantity": "adsorption energy, in eV", "methods_and_checks": ["Plane-wave PAW DFT, with one adsorbate in a periodic slab's cell. A learned potential proposed the poses, r²SCAN+rVV10 relaxed the best, and the other functionals took its lowest structure, which they relaxed again on metals and left as it was elsewhere, so another form may be lower in them. Each value is for the lowest structure found in which the adsorbate stays whole, counted from the clean slab and the free adsorbate, and is negative for binding. A member that reacted in every start, or in effect in its lowest structure, is missing. Reactions weren't searched for and no barrier was calculated, so a member with no remark on a lower product may be only metastable too. Members can also differ in their cell, as each one's coverage shows, and unlike surfaces in their slab's thickness and in how fully they're ended."], "members": [{"member": "H2O", "note": "0.9 per nm²; hydrogen-bonded; its class is unchecked against measurements", "r²SCAN+rVV10": -0.35, "rev-vdW-DF2": -0.28, "RPBE-D3": -0.25, "HSE06-D3": -0.29, "ωB97M-V": -0.32}, {"member": "MeOH", "note": "0.9 per nm²; hydrogen-bonded; its class is unchecked against measurements; its own record has a doubt", "r²SCAN+rVV10": -0.45, "rev-vdW-DF2": -0.39, "RPBE-D3": -0.35, "HSE06-D3": -0.38}, {"member": "EtOH", "note": "0.9 per nm²; hydrogen-bonded; its class is unchecked against measurements; its own record has a doubt", "r²SCAN+rVV10": -0.51, "rev-vdW-DF2": -0.46, "RPBE-D3": -0.42, "HSE06-D3": -0.44}], "agreement": {"margin": 0.05, "all methods": {"on_each_member's_sign": {"agree": 3, "disagree": 0}, "on_each_pair's_order": {"agree": 3, "disagree": 0}}, "rev-vdW-DF2 against r²SCAN+rVV10": {"on_each_member's_sign": {"agree": 3, "disagree": 0}, "on_each_pair's_order": {"agree": 3, "disagree": 0}, "mean_difference": 0.06, "mean_absolute_difference_as_percent_of_the_mean_size": 13.7, "mean_absolute_difference_in_changes_between_members_as_percent_of_their_mean_size": 12.5}, "RPBE-D3 against r²SCAN+rVV10": {"on_each_member's_sign": {"agree": 3, "disagree": 0}, "on_each_pair's_order": {"agree": 3, "disagree": 0}, "mean_difference": 0.0967, "mean_absolute_difference_as_percent_of_the_mean_size": 22.1, "mean_absolute_difference_in_changes_between_members_as_percent_of_their_mean_size": 6.3}, "HSE06-D3 against r²SCAN+rVV10": {"on_each_member's_sign": {"agree": 3, "disagree": 0}, "on_each_pair's_order": {"agree": 3, "disagree": 0}, "mean_difference": 0.0667, "mean_absolute_difference_as_percent_of_the_mean_size": 15.3, "mean_absolute_difference_in_changes_between_members_as_percent_of_their_mean_size": 6.3}}}]}